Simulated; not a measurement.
{"material": "Fm-3m Co₂FeAl(100) on P4₂/nmc Zn₃P₂(001)", "family": "metals on semiconductors and insulators", "design": {"substrate": "Zn3P2", "film": "Co2FeAl", "fit": 1}, "method": "One abrupt interface between two stoichiometric slabs in vacuum, at 0 K, with the film strained to the substrate. Indices are on the axes of each space group's standard setting. Each crystal was relaxed beforehand in r²SCAN+rVV10 in VASP. The learned potential PET-MAD ranked its faces and endings, and with D3 chose the arrangement, and but for magnetic metals and some other magnets set the film's thinning and inner displacements and each slab's far face, which DFT holds as they are. r²SCAN+rVV10 in our DFT code (PAW, 480 eV, dipole correction) relaxed up to 6 Å on each side of the interface, and the same atoms of each slab alone, for up to three pairs of endings. The values are those of the pair with the highest work of separation less the cost of its two cuts, which is the potential's less what the bare slabs gain in DFT. Band edges are those of the unstrained bulk crystals in HSE06, plus any spin–orbit shift from r²SCAN in VASP, lined up by the atoms' potentials in each slab's middle, and followed to the interface along any field there.", "check_against_measurements": {"summary": "The barriers were compared with published measurements on 249 pairs, whatever face was measured and with a pair's two barriers related by its measured gap, and were 0.45 eV off for electrons and 0.53 for holes (root mean square), with the largest misses on wide gaps. Their differences between two substrates under one metal beat predicting none, though for electrons only narrowly without the gaps of over 5 eV, but those between two metals on one substrate didn't: they were 0.44 eV off against 0.38, though 70% of those measured at 0.2 eV or more had the right sign. The works were compared with those of 62 pairs, mostly from liquid drops on ceramics or glass and then raised by 28% (the median by which the solid metals' calculated surface energies exceed their liquids' measured surface tensions), and were 0.76 J/m² too high on average, most of all on nitrides, SiC and diamond, and their differences were worse than predicting none (1.04 against 0.54 J/m²). The dipole is unchecked. Where two metals' barriers were calculated to differ by 0.65 eV or more, the measured difference was typically a third of that, so a ranking of metals is the calculation's, and may not hold in real contacts. The 25 electron barriers that were calculated at 0.6 eV or less, with 1.5 eV or more for holes, were 0.5 eV too low on average. About a fifth of the library was added after this comparison: most of its magnets, ordered alloys and semimetals, every crystal of over 24 atoms, and those with Pr, Nd or a noble gas. Eleven electron barriers with those metals, seven of them Cr's, were then 0.77 eV off, or 0.43 without Cr on BN, which was 2.2 eV too low. Three more were stopped unfinished.", "properties": {"electron barrier": {"bar": "missed, with an error in a change of substrate of 0.63 eV, against a bar of 0.40 and 1.31 for predicting no change", "least_change_taken_as_resolved": "0.65 eV"}, "hole barrier": {"bar": "missed, with an error in a change of substrate of 0.80 eV, against a bar of 0.40 and 1.71 for predicting no change", "least_change_taken_as_resolved": "0.8 eV"}}, "failed": {"a barrier's change between two metals on one substrate": "an error of 0.44 eV, against a bar of 0.40 and 0.38 for predicting no change", "work of separation": "an error in a change of 1.04 J/m², against a bar of 0.45 and 0.54 for predicting no change"}}, "known_limit": "Against measurements of liquid metals on crystals with a gap, this method's works of separation did worse than predicting no change. They are those of ideal, clean faces, and can be many times the measured ones, above all on diamond, SiC and nitrides.", "warnings": ["Only those faces of Zn₃P₂ that have small cells were tried, so it may have one of lower energy.", "Nothing tests how far the two crystals would react in time, or whether this interface could be grown. Other faces, endings or oxygen contents can give very different values."], "caution": "Some of these results are doubtful; see the notes after them.", "substrate": {"formula": "Zn3P2", "space_group": "P4_2/nmc", "lattice_lengths_A": [7.996, 7.996, 11.306], "face": "(001)", "cells_in_the_ending": 1, "outer_planes_before_relaxing": "P₂, Zn₂ at 1.2 Å, Zn₄ at 1.6 Å, P₄ at 2.9 Å (the cut goes through a plane of P₄, and leaves it partly filled, with P₂)", "on_the_relaxed_bare_face": "each element's outermost atom lies at a depth of 0.0 Å for P and 0.2 Å for Zn", "hse06_gap_eV": 1.17, "r2scan_rvv10_gap_without_spin_orbit_coupling_eV": 0.67, "spin_orbit_coupling_included": true, "bare_ionisation_energy_eV": 4.65, "bare_electron_affinity_eV": 3.48}, "film": {"formula": "Co2FeAl", "space_group": "Fm-3m", "lattice_lengths_A": [5.644, 5.644, 5.644], "face": "(100)", "cells_in_the_ending": 1, "outer_planes_before_relaxing": "Co₂, FeAl at 1.4 Å, Co₂ at 2.8 Å", "on_the_relaxed_bare_face": "each element's outermost atom lies at a depth of 0.0 Å for Co, 1.5 Å for Al and 1.5 Å for Fe", "note": "The lattice lengths are the unstrained crystal's, and the bare levels the strained film's.", "bare_work_function_eV": 4.2}, "fit": "4 cells of Co₂FeAl(100) on 1 of Zn₃P₂(001), with [01-1] along [100], in 63.9 Å² and 160 atoms; the film is strained by +0.2% and +0.2% in the plane and −0.2% along its normal", "values": {"electron_barrier_eV": 0.79, "hole_barrier_eV": 0.38, "work_of_separation_J_per_m2": 2.98, "shortest_distance_across_A": 2.21, "interface_dipole_eV": -0.07}, "standard_errors": {}, "definitions": {"electron_barrier_eV": "The substrate's conduction edge less the Fermi level.", "hole_barrier_eV": "The Fermi level less the substrate's valence edge.", "work_of_separation_J_per_m2": "The energy to part the interface into two relaxed slabs, with the film still strained.", "shortest_distance_across_A": "The shortest distance between an atom of the substrate and one of the film.", "interface_dipole_eV": "How far joining raises the film's levels against the substrate's, from where a common vacuum level puts them."}, "search": ["the learned potential PET-MAD, with D3's dispersion, relaxed 32 placings of 4 pairs of endings, and has a work of separation of 2.83 J/m² for this one", "Zn₃P₂ ends, before relaxing and in one cell of its face, in P₂, Zn₂ at 1.2 Å, Zn₄ at 1.6 Å, P₄ at 2.9 Å (the cut goes through a plane of P₄, and leaves it partly filled, with P₂)", "Co₂FeAl ends, before relaxing and in one cell of its face, in Co₂, FeAl at 1.4 Å, Co₂ at 2.8 Å", "the potential has no spin, and was given Ni in place of Co and Cr in place of Fe", "in the search, ferromagnetic Co₂FeAl kept its bulk's structure throughout"], "other_endings": ["in the same DFT with Zn₃P₂ ending in Zn₂, P₂ at 1.2 Å, Zn₄ at 2.7 Å (the cut goes through a plane of P₄, and leaves it partly filled, with P₂), which ranks 0.24 J/m² behind: electron barrier 0.94 eV, hole barrier 0.24 eV, dipole −0.29 eV and work of separation 2.77 J/m², with a bare ionisation energy of 4.72 eV for Zn₃P₂ and Co–P nearest across (its joined cell's furthest atom, of Zn, moved 3.42 Å; less sure, for charge in r²SCAN's own bands, a rearranged joined cell, a rearranged bare slab and the start of a reaction or of mixing)", "in the same DFT with Co₂FeAl ending in FeAl, Co₂ at 1.4 Å, FeAl at 2.8 Å, which ranks 1.51 J/m² behind: electron barrier 0.53 eV, hole barrier 0.64 eV, dipole +0.01 eV and work of separation 1.44 J/m², with a bare work function of 4.02 eV for Co₂FeAl and Fe–P nearest across (its joined cell's furthest atom, of Zn, moved 0.84 Å; less sure, for a rearranged bare slab)"], "bonding": "shortest distance across 2.21 Å (Co–P, the film's atom first); contacts within 1.17 times their covalent radii and 0.7 Å of both atoms' shortest: Co–P 14.1 per nm² at 2.21–2.52 Å, Fe–P 3.1 per nm² at 2.43–2.45 Å, Co–Zn 23.5 per nm² at 2.47–2.59 Å, Fe–Zn 1.6 per nm² at 2.89 Å", "structure": {"cell_A": [[7.996, 0.0, 0.0], [0.0, 7.996, 0.0], [0.0, 0.0, 50.4]], "symbols": "P P Zn Zn Zn Zn Zn Zn P P P P Zn Zn Zn Zn Zn Zn P P P P Zn Zn Zn Zn Zn Zn P P P P Zn Zn Zn Zn Zn Zn P P P P Zn Zn Zn Zn Zn Zn P P P P Zn Zn Zn Zn Zn Zn P P P P Zn Zn Zn Zn Zn Zn P P P P Zn Zn Zn Zn Zn Zn P P Fe Al Co Co Fe Al Co Co Fe Al Co Co Fe Al Co Co Fe Al Co Co Fe Al Co Co Fe Al Co Co Fe Al Co Co Fe Al Co Co Fe Al Co Co Fe Al Co Co Fe Al Co Co Fe Al Co Co Fe Al Co Co Fe Al Co Co Fe Al Co Co Fe Al Co Co Fe Al Co Co Fe Al Co Co Fe Al Co Co", "substrate_atoms": 80, "positions_from_the_learned_potential_A": [[7.99, 0.0, 7.15], [7.99, 4.0, 7.28], [7.98, 6.02, 8.28], [7.96, 1.98, 8.28], [1.62, 0.01, 8.92], [6.36, 0.0, 8.93], [6.42, 4.0, 9.13], [1.56, 4.0, 9.13], [5.98, 1.95, 10.18], [2.01, 1.95, 10.18], [2.01, 6.05, 10.17], [5.98, 6.04, 10.18], [3.99, 5.74, 11.4], [3.99, 2.25, 11.41], [0.0, 2.23, 11.48], [0.0, 5.76, 11.48], [6.02, 7.99, 11.85], [1.98, 7.99, 11.84], [4.0, 0.0, 12.95], [4.0, 4.0, 12.96], [0.0, 0.0, 13.04], [0.0, 4.0, 13.05], [5.97, 4.0, 14.17], [2.02, 4.0, 14.17], [4.0, 1.74, 14.52], [4.0, 6.26, 14.52], [0.0, 6.26, 14.62], [0.0, 1.74, 14.62], [5.97, 2.03, 15.83], [2.03, 2.03, 15.83], [2.03, 5.97, 15.83], [5.97, 5.97, 15.83], [6.26, 0.0, 17.03], [1.74, 0.0, 17.03], [1.74, 4.0, 17.13], [6.26, 4.0, 17.13], [4.0, 5.97, 17.48], [4.0, 2.02, 17.48], [4.0, 0.0, 18.6], [0.0, 0.0, 18.61], [4.0, 4.0, 18.69], [0.0, 4.0, 18.71], [0.0, 6.02, 19.82], [0.0, 1.97, 19.82], [2.26, 0.0, 20.17], [5.74, 0.0, 20.17], [5.74, 4.0, 20.27], [2.26, 4.0, 20.27], [6.03, 1.97, 21.48], [1.97, 1.97, 21.48], [1.97, 6.03, 21.48], [6.03, 6.03, 21.48], [4.0, 5.74, 22.69], [4.0, 2.26, 22.69], [0.0, 2.26, 22.79], [0.0, 5.74, 22.79], [6.02, 0.0, 23.14], [1.97, 0.0, 23.14], [4.0, 0.0, 24.25], [3.86, 3.99, 24.36], [0.03, 0.0, 24.26], [0.09, 4.0, 24.33], [6.0, 3.99, 25.3], [1.91, 4.09, 25.86], [3.86, 1.82, 25.75], [4.0, 6.13, 25.68], [0.18, 6.54, 26.03], [0.13, 1.83, 25.72], [6.03, 1.97, 26.85], [1.78, 2.07, 27.48], [1.86, 5.91, 27.53], [6.08, 5.91, 26.89], [6.61, 7.98, 28.03], [0.99, 0.08, 28.96], [1.0, 4.04, 28.96], [6.61, 3.91, 28.09], [4.06, 6.18, 28.29], [3.97, 2.11, 28.33], [4.84, 0.09, 29.63], [4.82, 4.09, 29.64], [0.87, 0.08, 43.25], [6.86, 2.08, 43.25], [0.87, 2.08, 41.84], [6.86, 0.08, 41.84], [6.86, 2.08, 40.43], [0.87, 0.08, 40.43], [6.86, 0.08, 39.03], [0.87, 2.08, 39.03], [0.87, 0.08, 37.62], [6.86, 2.08, 37.62], [0.87, 2.08, 36.21], [6.86, 0.08, 36.21], [6.86, 2.08, 34.8], [0.87, 0.08, 34.8], [6.86, 0.08, 33.39], [0.87, 2.08, 33.39], [0.87, 0.08, 31.99], [6.86, 2.08, 31.99], [0.87, 2.08, 30.58], [6.86, 0.08, 30.58], [4.86, 0.08, 43.25], [2.87, 2.08, 43.25], [4.86, 2.08, 41.84], [2.87, 0.08, 41.84], [2.87, 2.08, 40.43], [4.86, 0.08, 40.43], [2.87, 0.08, 39.03], [4.86, 2.08, 39.03], [4.86, 0.08, 37.62], [2.87, 2.08, 37.62], [4.86, 2.08, 36.21], [2.87, 0.08, 36.21], [2.87, 2.08, 34.8], [4.86, 0.08, 34.8], [2.87, 0.08, 33.39], [4.86, 2.08, 33.39], [4.86, 0.08, 31.99], [2.87, 2.08, 31.99], [4.86, 2.08, 30.58], [2.87, 0.08, 30.58], [0.87, 4.08, 43.25], [6.86, 6.07, 43.25], [0.87, 6.07, 41.84], [6.86, 4.08, 41.84], [6.86, 6.07, 40.43], [0.87, 4.08, 40.43], [6.86, 4.08, 39.03], [0.87, 6.07, 39.03], [0.87, 4.08, 37.62], [6.86, 6.07, 37.62], [0.87, 6.07, 36.21], [6.86, 4.08, 36.21], [6.86, 6.07, 34.8], [0.87, 4.08, 34.8], [6.86, 4.08, 33.39], [0.87, 6.07, 33.39], [0.87, 4.08, 31.99], [6.86, 6.07, 31.99], [0.87, 6.07, 30.58], [6.86, 4.08, 30.58], [4.86, 4.08, 43.25], [2.87, 6.07, 43.25], [4.86, 6.07, 41.84], [2.87, 4.08, 41.84], [2.87, 6.07, 40.43], [4.86, 4.08, 40.43], [2.87, 4.08, 39.03], [4.86, 6.07, 39.03], [4.86, 4.08, 37.62], [2.87, 6.07, 37.62], [4.86, 6.07, 36.21], [2.87, 4.08, 36.21], [2.87, 6.07, 34.8], [4.86, 4.08, 34.8], [2.87, 4.08, 33.39], [4.86, 6.07, 33.39], [4.86, 4.08, 31.99], [2.87, 6.07, 31.99], [4.86, 6.07, 30.58], [2.87, 4.08, 30.58]], "relaxed_positions_A": [[7.99, 0.0, 7.15], [7.99, 4.0, 7.28], [7.98, 6.02, 8.28], [7.96, 1.98, 8.28], [1.62, 0.01, 8.92], [6.36, 0.0, 8.93], [6.42, 4.0, 9.13], [1.56, 4.0, 9.13], [5.98, 1.95, 10.18], [2.01, 1.95, 10.18], [2.01, 6.05, 10.17], [5.98, 6.04, 10.18], [3.99, 5.74, 11.4], [3.99, 2.25, 11.41], [0.0, 2.23, 11.48], [0.0, 5.76, 11.48], [6.02, 7.99, 11.85], [1.98, 7.99, 11.84], [4.0, 0.0, 12.95], [4.0, 4.0, 12.96], [0.0, 0.0, 13.04], [0.0, 4.0, 13.05], [5.97, 4.0, 14.17], [2.02, 4.0, 14.17], [4.0, 1.74, 14.52], [4.0, 6.26, 14.52], [0.0, 6.26, 14.62], [0.0, 1.74, 14.62], [5.97, 2.03, 15.83], [2.03, 2.03, 15.83], [2.03, 5.97, 15.83], [5.97, 5.97, 15.83], [6.26, 0.0, 17.03], [1.74, 0.0, 17.03], [1.74, 4.0, 17.13], [6.26, 4.0, 17.13], [4.0, 5.97, 17.48], [4.0, 2.02, 17.48], [4.0, 0.0, 18.6], [0.0, 0.0, 18.61], [4.0, 4.0, 18.69], [0.0, 4.0, 18.71], [0.0, 6.02, 19.82], [0.0, 1.97, 19.82], [2.26, 0.0, 20.17], [5.74, 0.0, 20.17], [5.74, 4.0, 20.27], [2.26, 4.0, 20.27], [6.03, 1.97, 21.48], [1.97, 1.97, 21.48], [1.97, 6.03, 21.48], [6.03, 6.03, 21.48], [4.0, 5.74, 22.69], [4.0, 2.26, 22.69], [0.0, 2.26, 22.79], [0.0, 5.74, 22.79], [6.02, 0.0, 23.14], [1.97, 0.0, 23.14], [4.0, 0.0, 24.25], [3.98, 4.0, 24.28], [0.03, -0.17, 24.36], [0.06, 4.04, 24.35], [6.03, 3.63, 25.34], [2.03, 3.69, 25.5], [3.86, 1.31, 26.19], [4.46, 6.06, 25.42], [0.08, 6.11, 26.11], [0.01, 1.33, 26.1], [5.95, 1.9, 26.97], [1.91, 2.07, 27.18], [1.41, 5.97, 28.16], [5.88, 5.87, 27.16], [6.31, 7.95, 28.23], [0.6, 0.01, 29.32], [0.63, 3.85, 29.21], [6.28, 3.78, 28.27], [3.75, 5.95, 28.45], [2.53, 1.95, 29.4], [4.59, -0.07, 29.88], [4.58, 3.96, 29.9], [0.61, -0.06, 43.54], [6.61, 1.94, 43.54], [0.61, 1.94, 42.13], [6.61, -0.06, 42.13], [6.61, 1.94, 40.72], [0.61, -0.06, 40.72], [6.61, -0.06, 39.31], [0.61, 1.94, 39.31], [0.61, -0.06, 37.91], [6.61, 1.94, 37.91], [0.61, 1.94, 36.5], [6.61, -0.06, 36.5], [6.61, 1.94, 35.08], [0.61, -0.06, 35.08], [6.62, -0.07, 33.65], [0.6, 1.94, 33.65], [0.6, -0.06, 32.2], [6.57, 1.94, 32.25], [0.52, 1.96, 30.85], [6.59, -0.04, 30.8], [4.61, -0.06, 43.54], [2.61, 1.94, 43.54], [4.61, 1.94, 42.13], [2.61, -0.06, 42.13], [2.61, 1.94, 40.72], [4.61, -0.06, 40.72], [2.61, -0.06, 39.31], [4.61, 1.94, 39.31], [4.61, -0.06, 37.91], [2.61, 1.94, 37.91], [4.61, 1.94, 36.5], [2.61, -0.06, 36.5], [2.6, 1.94, 35.09], [4.61, -0.06, 35.1], [2.6, -0.04, 33.68], [4.6, 1.94, 33.68], [4.61, -0.05, 32.33], [2.58, 1.94, 32.25], [4.56, 1.94, 30.84], [2.59, -0.11, 30.86], [0.61, 3.94, 43.54], [6.61, 5.94, 43.54], [0.61, 5.94, 42.13], [6.61, 3.94, 42.13], [6.61, 5.94, 40.72], [0.61, 3.94, 40.72], [6.61, 3.94, 39.31], [0.61, 5.94, 39.31], [0.61, 3.94, 37.91], [6.61, 5.94, 37.91], [0.61, 5.94, 36.5], [6.61, 3.94, 36.5], [6.62, 5.94, 35.08], [0.61, 3.94, 35.08], [6.61, 3.95, 33.65], [0.61, 5.94, 33.64], [0.6, 3.94, 32.22], [6.65, 5.94, 32.17], [0.93, 5.91, 30.64], [6.61, 3.91, 30.81], [4.61, 3.94, 43.54], [2.61, 5.94, 43.54], [4.61, 5.94, 42.13], [2.61, 3.94, 42.13], [2.61, 5.94, 40.72], [4.61, 3.94, 40.72], [2.61, 3.94, 39.31], [4.61, 5.94, 39.31], [4.61, 3.94, 37.91], [2.61, 5.94, 37.91], [4.61, 5.94, 36.5], [2.61, 3.94, 36.5], [2.61, 5.94, 35.09], [4.61, 3.94, 35.1], [2.61, 3.93, 33.68], [4.64, 5.94, 33.68], [4.61, 3.94, 32.33], [2.64, 5.94, 32.35], [4.55, 5.94, 30.9], [2.59, 4.0, 30.88]], "largest_force_eV_per_A": 0.07}, "notes_on_the_results": {"warnings": ["Zn₃P₂'s bare levels, and so the dipole, are those of its partly filled plane, and may be far from a real surface's. So may the line-up, where the crystals hardly bond.", "The joined cell has rearranged, moving an atom of Zn in Zn₃P₂ by 1.6 Å, and another search could end elsewhere.", "The crystals have begun to react or mix, and the values include that. These atoms have lost at least half of their shortest bonds to their own crystal, and are bonded to the other: 1 Zn of Zn₃P₂ (from P to Co).", "Alone, the slab of Zn₃P₂ has rearranged, moving an atom of Zn by 1.4 Å. Its bare levels are that slab's, and the work is measured against it."]}, "run_times": ["structure search with the learned potential PET-MAD and D3 (160 atoms): 386 s on 16 vCPUs (AMD EPYC).", "r²SCAN+rVV10 potentials and edges of a bulk crystal in our DFT code (40 atoms): 21 s on 16 vCPUs (AMD EPYC).", "HSE06 band edges of a bulk crystal in our DFT code (40 atoms): 12 s on 60 vCPUs (AMD EPYC).", "r²SCAN+rVV10 relaxation of a slab in our DFT code, 11 runs (80 to 160 atoms): 44 to 3,899 s each on 16 vCPUs (AMD EPYC, Intel Xeon).", "r²SCAN+rVV10 single point of a slab in our DFT code, 3 runs (160 atoms): 492 to 961 s each on 60 vCPUs (Intel Xeon).", "r²SCAN+rVV10 single point of a slab in our DFT code, 4 runs (80 atoms): 89 to 315 s each on 16 vCPUs (AMD EPYC)."]}